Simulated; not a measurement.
{"series": "Cu clusters on Si(111), with one CH₃ on each top Si atom", "what_changes": "the number of atoms", "about": "These values are gathered from the members' own records, and the series may have further members that aren't given here. A pair of members is compared in the methods that have both. The methods disagree on it if two put it in opposite orders, each by more than any stated margin, and it's otherwise too close to tell if one is within that margin. Signs are counted likewise. A percentage is null where the mean size is within the margin. Agreement between methods doesn't show that they're right.", "quantities": [{"quantity": "binding of the last atom, against a lone adatom, in eV", "methods_and_checks": ["Slab DFT in our DFT code, on the lowest flat and heaped clusters that a search with learned potentials and DFT found. Each semilocal method relaxed those, and any hybrid's or VASP's values are single points. A positive binding is a gain. One that breaks or much stretches a bond of the slab counts as reacted, and is used only where no other was found, or where most clusters react. A cluster is heaped if an atom sits on top of others, or stands over 1.2 Å above one and clearly further from the slab, so an upright one counts. Any other is called flat, and can be tilted, puckered or even three-dimensional. Either may be a saddle. This method missed our own marks against measurements. In r²SCAN+rVV10, dimers' binding on metals had a median error of 47% (0.09 eV; always guessing the measured median gives 34%), too strong in 6 of 14, with the right sign in 10 of 11 changes over 0.1 eV. Lone atoms' binding, nearly all on metals, had a median error of 26% (0.53 eV; always guessing the measured median gives 15%), too strong in 21 of 26, with the right sign in 48 of 62 changes over 0.1 eV. Whether the flat cluster of six is the lower gave the observed wetting in 50 of 59 pairs, and wrongly said 'wets' in 9 and 'does not wet' in 0, while guessing that metals alone are wetted gets 50. No nitride, silica or passivated face was among these. The search can miss a form's lowest cluster, and the slab, its mesh or a sheet's cell can be too small. A search of twice the effort from another seed, on 25 random pairs whose surface mostly stays intact, ended over 0.1 eV lower for 8 of 129 structures and as much higher for 1 (by at most 1.2 eV, or 11% of that one's binding against free atoms). It found 6 forms that the first hadn't, and missed 3. With a denser mesh (and a metal one layer thicker) or a wider sheet, the binding per atom of 12 clusters of four against free atoms moved by at most 0.09 eV (2%). Heaped less flat moved by at most 0.11 eV (10% of its mean size), but for one case whose new search missed the lowest heap, by 2.0 eV."], "members": [{"member": "2 atoms", "note": "Its flat form's atoms differ in height by 1.4 Å, so that form isn't a level layer. The cluster that the energies use lies wholly beneath the slab's top layer, so they say nothing of how the metal binds to this surface or wets it. A cluster on top may be only metastable, and bindings can't be compared between metals here. Its own record lists doubts."}, {"member": "3 atoms", "note": "Its flat form's atoms differ in height by 1.6 Å, so that form isn't a level layer. The cluster that the energies use lies wholly beneath the slab's top layer, so they say nothing of how the metal binds to this surface or wets it. A cluster on top may be only metastable, and bindings can't be compared between metals here. Its own record lists doubts.", "r²SCAN+rVV10": 0.24, "PBEsol": 0.21, "rev-vdW-DF2": 0.26}]}, {"quantity": "energy per atom over the bulk metal, in eV", "methods_and_checks": ["Slab DFT in our DFT code, on the lowest flat and heaped clusters that a search with learned potentials and DFT found. Each semilocal method relaxed those, and any hybrid's or VASP's values are single points. A positive binding is a gain. One that breaks or much stretches a bond of the slab counts as reacted, and is used only where no other was found, or where most clusters react. A cluster is heaped if an atom sits on top of others, or stands over 1.2 Å above one and clearly further from the slab, so an upright one counts. Any other is called flat, and can be tilted, puckered or even three-dimensional. Either may be a saddle. This method missed our own marks against measurements. In r²SCAN+rVV10, dimers' binding on metals had a median error of 47% (0.09 eV; always guessing the measured median gives 34%), too strong in 6 of 14, with the right sign in 10 of 11 changes over 0.1 eV. Lone atoms' binding, nearly all on metals, had a median error of 26% (0.53 eV; always guessing the measured median gives 15%), too strong in 21 of 26, with the right sign in 48 of 62 changes over 0.1 eV. Whether the flat cluster of six is the lower gave the observed wetting in 50 of 59 pairs, and wrongly said 'wets' in 9 and 'does not wet' in 0, while guessing that metals alone are wetted gets 50. No nitride, silica or passivated face was among these. The search can miss a form's lowest cluster, and the slab, its mesh or a sheet's cell can be too small. A search of twice the effort from another seed, on 25 random pairs whose surface mostly stays intact, ended over 0.1 eV lower for 8 of 129 structures and as much higher for 1 (by at most 1.2 eV, or 11% of that one's binding against free atoms). It found 6 forms that the first hadn't, and missed 3. With a denser mesh (and a metal one layer thicker) or a wider sheet, the binding per atom of 12 clusters of four against free atoms moved by at most 0.09 eV (2%). Heaped less flat moved by at most 0.11 eV (10% of its mean size), but for one case whose new search missed the lowest heap, by 2.0 eV."], "members": [{"member": "2 atoms", "note": "Its flat form's atoms differ in height by 1.4 Å, so that form isn't a level layer. The cluster that the energies use lies wholly beneath the slab's top layer, so they say nothing of how the metal binds to this surface or wets it. A cluster on top may be only metastable, and bindings can't be compared between metals here. Its own record lists doubts.", "r²SCAN+rVV10": 1.85, "PBEsol": 1.44, "rev-vdW-DF2": 1.83}, {"member": "3 atoms", "note": "Its flat form's atoms differ in height by 1.6 Å, so that form isn't a level layer. The cluster that the energies use lies wholly beneath the slab's top layer, so they say nothing of how the metal binds to this surface or wets it. A cluster on top may be only metastable, and bindings can't be compared between metals here. Its own record lists doubts.", "r²SCAN+rVV10": 1.78, "PBEsol": 1.37, "rev-vdW-DF2": 1.76}, {"member": "5 atoms", "note": "The cluster that the energies use lies wholly beneath the slab's top layer, so they say nothing of how the metal binds to this surface or wets it. A reacted structure lies 2.7 eV lower in r²SCAN+rVV10. A cluster on top may be only metastable, and bindings can't be compared between metals here. Its own record lists doubts.", "r²SCAN+rVV10": 1.74, "PBEsol": 1.36}, {"member": "6 atoms", "note": "A reacted structure lies 4.5 eV lower in r²SCAN+rVV10. A cluster on top may be only metastable, and bindings can't be compared between metals here. Its own record lists doubts.", "r²SCAN+rVV10": 1.88, "PBEsol": 1.8, "rev-vdW-DF2": 1.62}], "agreement": {"all methods": {"on_each_member's_sign": {"agree": 4, "disagree": 0}, "on_each_pair's_order": {"agree": 3, "disagree": 2, "too_close_to_tell": 1}}, "PBEsol against r²SCAN+rVV10": {"on_each_member's_sign": {"agree": 4, "disagree": 0}, "on_each_pair's_order": {"agree": 4, "disagree": 0, "too_close_to_tell": 2}, "mean_difference": -0.32, "mean_absolute_difference_as_percent_of_the_mean_size": 17.7, "mean_absolute_difference_in_changes_between_members_as_percent_of_their_mean_size": 208.2}, "rev-vdW-DF2 against r²SCAN+rVV10": {"on_each_member's_sign": {"agree": 3, "disagree": 0}, "on_each_pair's_order": {"agree": 1, "disagree": 1, "too_close_to_tell": 1}, "mean_difference": -0.1, "mean_absolute_difference_as_percent_of_the_mean_size": 5.4, "mean_absolute_difference_in_changes_between_members_as_percent_of_their_mean_size": 240.0}}}]}